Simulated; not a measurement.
{"formula": "K3OsO4(OH)2", "space_group": "P2_1/m", "property": "orbital make-up of the electronic states", "method": {"name": "r²SCAN, with Löwdin's projections of the states", "program": "our DFT code", "known_error": "In our tests on 61 crystals, our DFT code and VASP agreed within 0.05 eV on a centre and 1 point on a share nine times in ten, but another choice of orbitals often changes a share by 10 to 60% of itself, and typically moves a centre by 0.1 eV, or by 0.3 for an early metal's d and 0.7 for a metal's p."}, "notes": ["Our DFT code projects the states on free atoms' orbitals, made orthogonal by Löwdin's method, and our own script averages over energy, so counts and shares are approximate.", "A shell's centre is the mean energy of the middle 80% of its filled states, over all its element's atoms, and its marks are the means around their 10% and 90% points. Its count includes its share of the bonds, so a formally empty shell has one too.", "What a shell has below the lowest energy that is counted, as in the 2s bands of N, O and F, is left out, so its count can be short.", "Energies are from the valence-band top, and states are counted down to −12 eV, or −17 for K 3p. A shell may have gaps between its marks, so its centre is a mean and needn't be a level. Weight in a distant band can pull a mark far out, and the centre too.", "The shares of the highest filled and the lowest empty state are means over any states that are degenerate with them. Those within 0.3 eV can differ, since a flatter band nearby can outweigh that state.", "The rest of the states lies in shells that aren't named, such as most elements' outer s, or in no orbital, as between the atoms. Most metals' empty p shells aren't projected on, so their neighbours' counts and shares take in part of that weight.", "These states are calculated without spin–orbit coupling, which would split Os 5d.", "The remaining notes are on the crystal's structure and ground state.", "The magnetic orders were compared without spin–orbit coupling, which is strong on Os, and can change which is lowest.", "r²SCAN can choose the wrong magnetic order, or give one to a crystal that really has none."], "caution": "The crystal's structure or ground state is in some doubt; see the notes after the results.", "structure": {"cell": {"a": 6.399, "b": 9.439, "c": 6.49, "beta": 117.56}, "sites": [["K", "2e", -0.0013, 0.25, 0.065], ["K", "4f", 0.2427, 0.5721, 0.5215], ["Os", "2e", 0.3943, 0.25, 0.8088], ["O", "2e", 0.1472, 0.25, 0.5255], ["O", "2e", 0.5221, 0.25, 0.116], ["O", "4f", 0.1802, 0.0843, 0.8448], ["O", "4f", 0.4279, 0.6121, 0.228], ["H", "4f", 0.2823, 0.0308, 0.9831]], "relaxed_in": "r²SCAN", "starting_structure": "a guess, made by putting other elements into another crystal's structure, and relaxing or resizing it with learned potentials"}, "values": {"filled_shells": {"K 3p": {"electrons_per_atom": 6.0, "centre_eV": -13.14, "lower_mark_eV": -13.4, "upper_mark_eV": -13.0}, "Os 5d": {"electrons_per_atom": 4.8, "centre_eV": -6.29, "lower_mark_eV": -7.3, "upper_mark_eV": -2.7}, "O 2p": {"electrons_per_atom": 4.9, "centre_eV": -3.61, "lower_mark_eV": -6.8, "upper_mark_eV": -1.9}, "H 1s": {"electrons_per_atom": 0.3, "centre_eV": -6.29, "lower_mark_eV": -7.4, "upper_mark_eV": -4.3}}, "shares_within_0.3_eV_of_the_valence_band_top_percent": {"O 2p": 53, "Os 5d": 43, "the rest": 4}, "shares_within_0.3_eV_of_the_conduction_band_bottom_percent": {"O 2p": 49, "Os 5d": 46, "H 1s": 1, "the rest": 5}, "shares_of_the_highest_filled_state_percent": {"O 2p": 54, "Os 5d": 42, "the rest": 3}, "shares_of_the_lowest_empty_state_percent": {"O 2p": 49, "Os 5d": 44, "the rest": 7}, "other_spins_edge_below_the_valence_band_top_eV": 1.38, "other_spins_edge_above_the_conduction_band_bottom_eV": 0.16, "top_and_bottom_have_opposite_spins": false}, "ground_state": {"method": "r²SCAN", "program": "our DFT code", "energy_above_hull_meV_per_atom": 0, "magnetic_order": "ferromagnetic", "kind_of_order_is_decided_in_this_method": false}, "notes_on_the_results": {"notes": ["The highest energy at which K 3p holds most of the states is −12.87 eV, and the next band begins 5.35 eV above that.", "The remaining notes are on the crystal's structure and ground state.", "The magnetic order is undecided, since the lowest states are too close to rank with confidence.", "The gap depends on the order: in r²SCAN and on the same k-points, another state, with opposed spins and no net moment, has a gap that is 0.07 eV wider.", "Without a U, the gap in r²SCAN of a compound with moments on an open d shell can be several times too narrow."]}, "run_times": {"this_property": ["Our DFT code, r²SCAN single point with density of states (24 atoms, 75 k-points, 600-point k-mesh for the density of states, spin-polarised): 1.7 min on 16 vCPUs (Intel Xeon)."]}}